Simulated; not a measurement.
{"material": "Fm-3m Cu(100) on Pnma NdScO₃(101)", "family": "metals on semiconductors and insulators", "design": {"substrate": "NdScO3", "film": "Cu", "fit": 1}, "method": "One abrupt interface between two stoichiometric slabs in vacuum, at 0 K, with the film strained to the substrate. Indices are on the axes of each space group's standard setting. Each crystal was relaxed beforehand in r²SCAN+rVV10 in VASP. The learned potential PET-MAD ranked its faces and endings, and with D3 chose the arrangement, and but for magnetic metals and some other magnets set the film's thinning and inner displacements and each slab's far face, which DFT holds as they are. r²SCAN+rVV10 in our DFT code (PAW, 480 eV, dipole correction) relaxed up to 6 Å on each side of the interface, and the same atoms of each slab alone, for up to three pairs of endings. The values are those of the pair with the highest work of separation less the cost of its two cuts, which is the potential's less what the bare slabs gain in DFT. Band edges are those of the unstrained bulk crystals in HSE06, plus any spin–orbit shift from r²SCAN in VASP, lined up by the atoms' potentials in each slab's middle, and followed to the interface along any field there.", "check_against_measurements": {"summary": "The barriers were compared with published measurements on 249 pairs, whatever face was measured and with a pair's two barriers related by its measured gap, and were 0.45 eV off for electrons and 0.53 for holes (root mean square), with the largest misses on wide gaps. Their differences between two substrates under one metal beat predicting none, though for electrons only narrowly without the gaps of over 5 eV, but those between two metals on one substrate didn't: they were 0.44 eV off against 0.38, though 70% of those measured at 0.2 eV or more had the right sign. The works were compared with those of 62 pairs, mostly from liquid drops on ceramics or glass and then raised by 28% (the median by which the solid metals' calculated surface energies exceed their liquids' measured surface tensions), and were 0.76 J/m² too high on average, most of all on nitrides, SiC and diamond, and their differences were worse than predicting none (1.04 against 0.54 J/m²). The dipole is unchecked. Where two metals' barriers were calculated to differ by 0.65 eV or more, the measured difference was typically a third of that, so a ranking of metals is the calculation's, and may not hold in real contacts. The 25 electron barriers that were calculated at 0.6 eV or less, with 1.5 eV or more for holes, were 0.5 eV too low on average. About a fifth of the library was added after this comparison: most of its magnets, ordered alloys and semimetals, every crystal of over 24 atoms, and those with Pr, Nd or a noble gas. Eleven electron barriers with those metals, seven of them Cr's, were then 0.77 eV off, or 0.43 without Cr on BN, which was 2.2 eV too low. Three more were stopped unfinished.", "properties": {"electron barrier": {"bar": "missed, with an error in a change of substrate of 0.63 eV, against a bar of 0.40 and 1.31 for predicting no change", "least_change_taken_as_resolved": "0.65 eV"}, "hole barrier": {"bar": "missed, with an error in a change of substrate of 0.80 eV, against a bar of 0.40 and 1.71 for predicting no change", "least_change_taken_as_resolved": "0.8 eV"}}, "failed": {"a barrier's change between two metals on one substrate": "an error of 0.44 eV, against a bar of 0.40 and 0.38 for predicting no change", "work of separation": "an error in a change of 1.04 J/m², against a bar of 0.45 and 0.54 for predicting no change"}}, "warnings": ["The 4f electrons of Nd are held in the core, as for a trivalent atom, by pslibrary's PAW files with an added f projector that was set by agreement with VASP.", "In real NdScO₃, 4f levels can lie inside this gap, which may then be narrower by half an eV or more, and neither code has them.", "Nothing tests how far the two crystals would react in time, or whether this interface could be grown. Other faces, endings or oxygen contents can give very different values."], "caution": "Some of these results are doubtful; see the notes after them.", "substrate": {"formula": "NdScO3", "space_group": "Pnma", "lattice_lengths_A": [5.796, 8.004, 5.571], "face": "(101)", "cells_in_the_ending": 1, "outer_planes_before_relaxing": "O₃, Sc₄O at 0.5 Å, O₃ at 0.9 Å, Nd₂O₄ at 2.3 Å (the cut goes through a plane of O₄, and leaves it partly filled, with O₃)", "on_the_relaxed_bare_face": "each element's outermost atom lies at a depth of 0.0 Å for O, 0.2 Å for Sc and 1.9 Å for Nd", "hse06_gap_eV": 6.12, "r2scan_rvv10_gap_without_spin_orbit_coupling_eV": 4.91, "spin_orbit_coupling_included": true, "bare_ionisation_energy_eV": 5.91, "bare_electron_affinity_eV": -0.21}, "film": {"formula": "Cu", "space_group": "Fm-3m", "lattice_lengths_A": [3.569, 3.569, 3.569], "face": "(100)", "cells_in_the_ending": 1, "outer_planes_before_relaxing": "Cu, Cu at 1.8 Å", "note": "The lattice lengths are the unstrained crystal's, and the bare levels the strained film's.", "bare_work_function_eV": 4.56}, "fit": "10 cells of Cu(100) on 1 of NdScO₃(101), with [021] along [010], in 64.3 Å² and 170 atoms; the film is strained by +0.7% and +0.3% in the plane and −0.7% along its normal", "values": {"electron_barrier_eV": 3.08, "hole_barrier_eV": 3.04, "work_of_separation_J_per_m2": 1.35, "shortest_distance_across_A": 1.97, "interface_dipole_eV": 1.7}, "standard_errors": {"work_of_separation_J_per_m2": 0.02, "electron_barrier_eV": 0.19, "hole_barrier_eV": 0.19, "interface_dipole_eV": 0.02, "shortest_distance_across_A": 0.01}, "definitions": {"electron_barrier_eV": "The substrate's conduction edge less the Fermi level.", "hole_barrier_eV": "The Fermi level less the substrate's valence edge.", "work_of_separation_J_per_m2": "The energy to part the interface into two relaxed slabs, with the film still strained.", "shortest_distance_across_A": "The shortest distance between an atom of the substrate and one of the film.", "interface_dipole_eV": "How far joining raises the film's levels against the substrate's, from where a common vacuum level puts them.", "standard_errors": "Rough allowances for tied endings, a field in a slab, charge in r²SCAN's bands or a semimetal's gap on the k-mesh. They aren't statistical, and leave out the method's own error."}, "search": ["the learned potential PET-MAD, with D3's dispersion, relaxed 30 placings of 3 pairs of endings, and has a work of separation of 1.52 J/m² for this one", "NdScO₃ ends, before relaxing and in one cell of its face, in O₃, Sc₄O at 0.5 Å, O₃ at 0.9 Å, Nd₂O₄ at 2.3 Å (the cut goes through a plane of O₄, and leaves it partly filled, with O₃)", "the potential has no spin, and was given La in place of Nd"], "other_endings": ["in the same DFT with NdScO₃ ending in O, Nd₂O₄ at 1.3 Å, Nd₂ at 1.6 Å, O₃ at 2.9 Å (the cut goes through a plane of O₃, and leaves it partly filled, with O), which ranks 0.03 J/m² behind: electron barrier 2.71 eV, hole barrier 3.41 eV, dipole +1.66 eV and work of separation 1.31 J/m², with a bare ionisation energy of 6.31 eV for NdScO₃ and Cu–O nearest across (its joined cell's furthest atom, of Cu, moved 0.37 Å)", "in the same DFT with NdScO₃ ending in Nd₂O₂, O₃ at 1.5 Å, Sc₄O at 2.0 Å, O₃ at 2.4 Å (the cut goes through a plane of Nd₄O₄, and leaves it partly filled, with Nd₂O₂), which ranks 0.35 J/m² behind: electron barrier 3.37 eV, hole barrier 2.75 eV, dipole +1.43 eV and work of separation 1.02 J/m², with a bare ionisation energy of 5.88 eV for NdScO₃ and Cu–O nearest across (its joined cell's furthest atom, of O, moved 0.38 Å)", "another pair of endings ties with the first, in this ranking or in the potential's alone, so its values could have come first"], "bonding": "shortest distance across 1.97 Å (Cu–O, the film's atom first); contacts within 1.17 times their covalent radii and 0.7 Å of both atoms' shortest: Cu–O 4.7 per nm² at 1.97–1.99 Å, Cu–Sc 10.9 per nm² at 2.66–3.15 Å", "structure": {"cell_A": [[8.004, 0.0, 0.0], [0.0, 8.039, 0.0], [0.0, 0.0, 46.08]], "symbols": "O Nd Nd O O O O Nd Nd O O O O Sc Sc Sc Sc O O O O Nd Nd O O O O Nd Nd O O O O Sc Sc Sc Sc O O O O Nd Nd O O O O Nd Nd O O O O Sc Sc Sc Sc O O O O Nd Nd O O O O Nd Nd O O O O Sc Sc Sc Sc O O O O Nd Nd O O O O Nd Nd O O O O Sc Sc Sc Sc O O O Cu Cu Cu Cu Cu Cu Cu Cu Cu Cu Cu Cu Cu Cu Cu Cu Cu Cu Cu Cu Cu Cu Cu Cu Cu Cu Cu Cu Cu Cu Cu Cu Cu Cu Cu Cu Cu Cu Cu Cu Cu Cu Cu Cu Cu Cu Cu Cu Cu Cu Cu Cu Cu Cu Cu Cu Cu Cu Cu Cu Cu Cu Cu Cu Cu Cu Cu Cu Cu Cu", "substrate_atoms": 100, "positions_from_the_learned_potential_A": [[2.0, 2.74, 6.98], [2.0, 4.78, 7.82], [2.0, 0.82, 8.01], [4.56, 3.76, 8.28], [7.45, 3.77, 8.28], [3.64, 6.89, 8.13], [0.36, 6.88, 8.13], [6.0, 1.87, 8.45], [6.0, 5.59, 8.44], [6.0, 7.78, 9.62], [3.63, 1.43, 9.72], [0.38, 1.43, 9.72], [2.0, 4.02, 9.98], [8.0, 7.44, 10.12], [0.01, 3.46, 10.25], [3.99, 3.47, 10.25], [4.01, 7.44, 10.12], [6.0, 2.84, 10.52], [4.48, 5.46, 10.62], [7.54, 5.46, 10.62], [2.0, 7.27, 10.7], [2.0, 1.31, 11.99], [2.0, 5.33, 12.09], [4.4, 7.88, 12.24], [7.61, 7.88, 12.24], [3.57, 3.1, 12.27], [0.43, 3.1, 12.27], [6.01, 5.76, 12.4], [6.01, 1.6, 12.51], [6.0, 3.8, 13.69], [3.54, 5.54, 13.87], [0.46, 5.54, 13.87], [2.0, 0.11, 14.01], [0.0, 3.54, 14.29], [0.0, 7.56, 14.29], [4.0, 7.56, 14.29], [4.0, 3.54, 14.29], [6.0, 6.98, 14.57], [4.46, 1.54, 14.7], [7.55, 1.54, 14.7], [2.0, 3.29, 14.89], [2.0, 5.46, 16.01], [2.0, 1.32, 16.13], [4.46, 4.04, 16.29], [7.55, 4.04, 16.29], [3.54, 7.23, 16.3], [0.46, 7.23, 16.3], [6.0, 1.91, 16.46], [6.0, 5.81, 16.59], [6.0, 7.98, 17.71], [3.54, 1.68, 17.89], [0.46, 1.68, 17.89], [2.0, 4.29, 18.03], [0.0, 7.72, 18.31], [0.0, 3.7, 18.31], [4.0, 3.7, 18.31], [4.0, 7.72, 18.31], [6.0, 3.11, 18.58], [4.46, 5.72, 18.72], [7.55, 5.72, 18.72], [2.0, 7.47, 18.9], [2.0, 1.59, 20.03], [2.0, 5.5, 20.15], [4.46, 0.18, 20.31], [7.55, 0.18, 20.31], [3.54, 3.37, 20.32], [0.46, 3.37, 20.32], [6.0, 6.09, 20.48], [6.0, 1.95, 20.6], [6.0, 4.12, 21.82], [3.58, 5.86, 21.97], [0.42, 5.86, 21.96], [2.0, 0.39, 22.09], [0.01, 3.84, 22.32], [0.02, 7.89, 22.36], [3.99, 7.89, 22.36], [3.99, 3.84, 22.32], [6.0, 7.36, 22.65], [4.43, 1.85, 22.7], [7.58, 1.85, 22.7], [2.0, 3.63, 22.82], [2.0, 5.73, 24.12], [2.0, 1.76, 24.27], [4.38, 4.19, 24.33], [7.61, 4.21, 24.35], [3.5, 7.6, 24.43], [0.5, 7.59, 24.41], [6.01, 2.13, 24.5], [6.0, 5.94, 24.61], [6.0, 0.14, 25.81], [3.62, 1.86, 26.04], [0.31, 1.87, 25.96], [1.99, 4.25, 25.91], [7.9, 7.96, 26.31], [0.05, 3.92, 26.37], [3.94, 3.91, 26.33], [4.11, 7.96, 26.35], [5.98, 3.47, 26.54], [4.37, 5.93, 26.56], [7.62, 5.96, 26.57], [2.4, 4.7, 39.1], [1.6, 3.09, 37.4], [2.41, 4.7, 35.63], [1.61, 3.09, 33.89], [2.41, 4.68, 32.16], [1.71, 3.06, 30.41], [2.32, 4.68, 28.63], [3.2, 2.29, 39.1], [2.4, 0.68, 37.4], [3.21, 2.29, 35.63], [2.41, 0.68, 33.89], [3.23, 2.3, 32.17], [2.34, 0.72, 30.45], [3.21, 2.21, 28.55], [4.0, 7.92, 39.1], [3.2, 6.31, 37.4], [4.01, 7.92, 35.63], [3.21, 6.31, 33.89], [4.01, 7.92, 32.11], [3.2, 6.24, 30.41], [3.98, 7.95, 28.95], [0.0, 3.9, 39.1], [7.21, 2.29, 37.4], [0.0, 3.9, 35.63], [7.21, 2.29, 33.89], [0.01, 3.9, 32.11], [7.17, 2.24, 30.43], [0.04, 3.87, 28.98], [0.8, 1.49, 39.1], [0.0, 7.92, 37.4], [0.81, 1.49, 35.63], [0.0, 7.92, 33.89], [0.78, 1.49, 32.16], [7.99, 7.9, 30.36], [0.75, 1.5, 28.61], [1.6, 7.11, 39.1], [0.8, 5.51, 37.4], [1.61, 7.12, 35.63], [0.81, 5.51, 33.89], [1.61, 7.12, 32.16], [0.82, 5.57, 30.43], [1.67, 7.2, 28.66], [5.61, 3.09, 39.1], [4.81, 1.49, 37.4], [5.61, 3.1, 35.63], [4.81, 1.49, 33.89], [5.61, 3.12, 32.15], [4.82, 1.59, 30.4], [5.73, 3.1, 28.47], [6.41, 0.68, 39.1], [5.61, 7.11, 37.4], [6.41, 0.68, 35.63], [5.61, 7.11, 33.89], [6.39, 0.67, 32.16], [5.66, 7.05, 30.4], [6.35, 0.63, 28.71], [7.21, 6.31, 39.1], [6.41, 4.7, 37.4], [7.21, 6.31, 35.63], [6.41, 4.7, 33.89], [7.21, 6.3, 32.16], [6.34, 4.73, 30.36], [7.31, 6.22, 28.52], [4.8, 5.51, 39.1], [4.01, 3.9, 37.4], [4.81, 5.51, 35.63], [4.01, 3.9, 33.89], [4.79, 5.5, 32.16], [4.05, 3.91, 30.24], [4.74, 5.65, 28.5]], "relaxed_positions_A": [[2.0, 2.74, 6.98], [2.0, 4.78, 7.82], [2.0, 0.82, 8.01], [4.56, 3.76, 8.28], [7.45, 3.77, 8.28], [3.64, 6.89, 8.13], [0.36, 6.88, 8.13], [6.0, 1.87, 8.45], [6.0, 5.59, 8.44], [6.0, 7.78, 9.62], [3.63, 1.43, 9.72], [0.38, 1.43, 9.72], [2.0, 4.02, 9.98], [8.0, 7.44, 10.12], [0.01, 3.46, 10.25], [3.99, 3.47, 10.25], [4.01, 7.44, 10.12], [6.0, 2.84, 10.52], [4.48, 5.46, 10.62], [7.54, 5.46, 10.62], [2.0, 7.27, 10.7], [2.0, 1.31, 11.99], [2.0, 5.33, 12.09], [4.4, 7.88, 12.24], [7.61, 7.88, 12.24], [3.57, 3.1, 12.27], [0.43, 3.1, 12.27], [6.01, 5.76, 12.4], [6.01, 1.6, 12.51], [6.0, 3.8, 13.69], [3.54, 5.54, 13.87], [0.46, 5.54, 13.87], [2.0, 0.11, 14.01], [0.0, 3.54, 14.29], [0.0, 7.56, 14.29], [4.0, 7.56, 14.29], [4.0, 3.54, 14.29], [6.0, 6.98, 14.57], [4.46, 1.54, 14.7], [7.55, 1.54, 14.7], [2.0, 3.29, 14.89], [2.0, 5.46, 16.01], [2.0, 1.32, 16.13], [4.46, 4.04, 16.29], [7.55, 4.04, 16.29], [3.54, 7.23, 16.3], [0.46, 7.23, 16.3], [6.0, 1.91, 16.46], [6.0, 5.81, 16.59], [6.0, 7.98, 17.71], [3.54, 1.68, 17.89], [0.46, 1.68, 17.89], [2.0, 4.29, 18.03], [0.0, 7.72, 18.31], [0.0, 3.7, 18.31], [4.0, 3.7, 18.31], [4.0, 7.72, 18.31], [6.0, 3.11, 18.58], [4.46, 5.72, 18.72], [7.55, 5.72, 18.72], [2.0, 7.47, 18.9], [2.0, 1.59, 20.03], [2.0, 5.5, 20.15], [4.46, 0.18, 20.31], [7.55, 0.18, 20.31], [3.54, 3.37, 20.32], [0.46, 3.37, 20.32], [6.0, 6.09, 20.48], [6.0, 1.95, 20.6], [6.0, 4.12, 21.72], [3.55, 5.86, 21.92], [0.46, 5.87, 21.92], [2.0, 0.44, 22.06], [-0.0, 3.85, 22.29], [-0.0, 7.9, 22.33], [4.0, 7.89, 22.33], [4.0, 3.84, 22.28], [6.0, 7.29, 22.62], [4.47, 1.86, 22.68], [7.53, 1.86, 22.69], [2.0, 3.6, 22.82], [2.0, 5.73, 23.99], [2.0, 1.72, 24.18], [4.43, 4.29, 24.28], [7.57, 4.29, 24.3], [3.48, 7.56, 24.37], [0.54, 7.58, 24.37], [6.0, 2.24, 24.5], [6.0, 6.0, 24.62], [6.0, 0.19, 25.66], [3.71, 1.91, 25.79], [0.28, 1.93, 25.79], [1.99, 4.31, 25.81], [7.89, 8.03, 26.23], [0.06, 3.98, 26.27], [3.93, 3.96, 26.24], [4.12, 8.02, 26.24], [5.98, 3.52, 26.53], [4.41, 5.98, 26.53], [7.59, 6.03, 26.54], [2.42, 4.74, 39.26], [1.62, 3.13, 37.55], [2.42, 4.74, 35.78], [1.62, 3.13, 34.04], [2.44, 4.73, 32.24], [1.7, 3.11, 30.48], [2.35, 4.72, 28.68], [3.22, 2.33, 39.26], [2.42, 0.72, 37.55], [3.22, 2.33, 35.78], [2.42, 0.72, 34.04], [3.25, 2.34, 32.25], [2.38, 0.74, 30.5], [3.21, 2.3, 28.65], [4.02, 7.96, 39.26], [3.22, 6.35, 37.55], [4.02, 7.96, 35.78], [3.22, 6.35, 34.04], [4.04, 7.95, 32.21], [3.23, 6.3, 30.44], [3.99, 8.03, 28.9], [0.02, 3.94, 39.26], [7.22, 2.33, 37.55], [0.02, 3.94, 35.78], [7.23, 2.33, 34.04], [0.02, 3.94, 32.22], [7.2, 2.3, 30.45], [0.08, 3.88, 28.93], [0.82, 1.52, 39.26], [0.02, 7.95, 37.55], [0.82, 1.53, 35.78], [0.02, 7.96, 34.04], [0.8, 1.52, 32.24], [8.0, 7.93, 30.4], [0.79, 1.52, 28.67], [1.62, 7.15, 39.26], [0.82, 5.54, 37.55], [1.62, 7.15, 35.78], [0.82, 5.54, 34.04], [1.62, 7.15, 32.25], [0.82, 5.59, 30.46], [1.68, 7.22, 28.69], [5.62, 3.13, 39.26], [4.82, 1.52, 37.55], [5.63, 3.13, 35.78], [4.82, 1.52, 34.04], [5.63, 3.16, 32.23], [4.84, 1.62, 30.43], [5.74, 3.15, 28.46], [6.42, 0.72, 39.26], [5.62, 7.15, 37.55], [6.43, 0.72, 35.78], [5.63, 7.15, 34.04], [6.41, 0.71, 32.24], [5.65, 7.09, 30.4], [6.38, 0.68, 28.72], [7.22, 6.35, 39.26], [6.42, 4.74, 37.55], [7.23, 6.35, 35.78], [6.43, 4.74, 34.04], [7.22, 6.34, 32.24], [6.38, 4.77, 30.36], [7.33, 6.26, 28.5], [4.82, 5.54, 39.26], [4.02, 3.94, 37.55], [4.83, 5.54, 35.78], [4.02, 3.94, 34.04], [4.82, 5.54, 32.24], [4.08, 3.97, 30.28], [4.74, 5.71, 28.47]], "largest_force_eV_per_A": 0.026}, "notes_on_the_results": {"known_limit": "Against measurements of liquid metals on crystals with a gap, this method's works of separation did worse than predicting no change. They are those of ideal, clean faces, and can be many times the measured ones, above all on diamond, SiC and nitrides. ", "warnings": ["NdScO₃'s bare levels, and so the dipole, are those of its partly filled plane, and may be far from a real surface's. So may the line-up, where the crystals hardly bond."]}, "run_times": ["structure search with the learned potential PET-MAD and D3 (170 atoms): 235 s on 16 vCPUs (Intel Xeon).", "r²SCAN+rVV10 potentials and edges of a bulk crystal in our DFT code (20 atoms): 8 s on 16 vCPUs (AMD EPYC).", "HSE06 band edges of a bulk crystal in our DFT code (20 atoms): 75 s on 60 vCPUs (AMD EPYC).", "r²SCAN+rVV10 relaxation of a slab in our DFT code, 7 runs (70 to 170 atoms): 90 to 2,091 s each on 16 vCPUs (AMD EPYC, Intel Xeon).", "r²SCAN+rVV10 single point of a slab in our DFT code, 7 runs (70 to 170 atoms): 119 to 1,982 s each on 16 vCPUs (AMD EPYC, Intel Xeon)."]}